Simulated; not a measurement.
{"material": "amorphous Si₇₄Al₁₇Ti₉ oxide", "family": "silicate, aluminate and oxynitride glasses", "design": {"Al": 17, "Mg": 0, "Sr": 0, "La": 0, "Y": 0, "Sc": 0, "Ta": 0, "Ti": 9, "nitrogen": 0}, "nominal_atomic_percent": {"Si": 25.39, "Al": 5.83, "Ti": 3.09, "O": 65.69}, "method": "One small cell of this glass, which a learned potential quenched from the melt. r²SCAN in the DFT code relaxed the atoms without spin, in a cell whose volume the potential had set, and HSE06 was run on the result. A gap lies between a cell's highest filled and lowest empty levels at Γ, so tail and defect states count. The formation energy is from the elements' crystals and O₂ and N₂ molecules, with no correction. The quench is many orders of magnitude faster than any real melt's, and the glass has no hydrogen or pores, so a deposited film may be denser or lighter. This composition may crystallise or unmix when it is really melted.", "check_against_measurements": "None of these values has been checked against measurements.", "atoms_in_the_cell": {"Al": 4, "O": 52, "Si": 21, "Ti": 2}, "shows_crystalline_order": false, "formation_energy_ev_per_atom": -2.944, "r2scan_gap_ev": 4.38, "hse06_gap_ev": 5.741, "relaxation": {"converged": true, "steps": 5, "energy_change_ev": -0.093, "largest_force_left_ev_per_angstrom": 0.038}, "structure_from_the_learned_potential": {"cubic_cell_side_angstrom": 10.586, "positions_angstrom": {"Al": [[5.525, 6.123, 7.097], [8.797, 5.54, 10.166], [4.69, 0.112, 6.868], [3.341, 4.732, 6.487]], "O": [[0.953, 2.44, 9.012], [6.969, 3.502, 3.034], [9.442, 6.021, 5.981], [2.385, 0.414, 9.824], [3.217, 1.487, 2.277], [5.492, 7.686, 3.77], [6.745, 3.49, 5.773], [0.802, 4.469, 5.191], [2.895, 7.852, 4.238], [7.324, 8.149, 1.8], [8.216, 2.09, 10.012], [4.675, 10.098, 3.088], [1.283, 1.863, 5.954], [8.32, 0.665, 1.966], [5.572, 8.039, 10.527], [10.357, 0.284, 10.187], [2.802, 10.448, 7.215], [1.314, 2.718, 3.428], [9.653, 10.405, 4.012], [4.797, 10.361, 8.572], [2.096, 4.817, 7.672], [6.289, 5.762, 2.095], [3.147, 8.525, 9.463], [6.94, 6.809, 6.456], [8.956, 8.483, 5.697], [1.752, 6.812, 2.076], [8.533, 4.806, 1.177], [3.882, 5.749, 3.033], [4.726, 6.711, 8.461], [7.901, 6.741, 4.014], [6.309, 3.576, 0.448], [4.901, 1.743, 6.424], [4.252, 6.186, 5.713], [7.144, 9.677, 3.849], [6.301, 2.596, 8.41], [3.619, 6.31, 0.327], [5.188, 9.534, 5.693], [9.92, 3.779, 7.196], [10.457, 5.252, 9.67], [0.634, 9.822, 5.981], [2.165, 9.516, 2.414], [2.722, 0.214, 4.626], [0.335, 8.164, 3.882], [9.016, 3.773, 4.64], [4.935, 4.398, 7.221], [3.166, 3.594, 5.212], [7.699, 1.486, 4.445], [2.56, 4.152, 1.539], [7.751, 4.623, 9.095], [8.167, 7.154, 10.095], [1.095, 2.033, 0.95], [7.604, 9.716, 10.284]], "Si": [[2.936, 5.733, 1.68], [9.885, 4.504, 5.771], [5.616, 9.403, 4.175], [3.267, 10.044, 8.902], [2.091, 2.662, 2.026], [1.67, 3.118, 4.939], [8.26, 7.02, 5.59], [1.803, 0.328, 5.949], [4.086, 6.792, 4.219], [4.271, 7.368, 9.833], [8.203, 0.283, 3.523], [1.732, 8.081, 3.093], [3.154, 0.074, 3.063], [7.074, 4.374, 1.668], [7.171, 8.213, 0.153], [6.867, 7.043, 2.847], [10.176, 9.181, 4.913], [5.747, 2.983, 6.952], [1.046, 1.286, 10.115], [7.136, 3.254, 9.633], [7.589, 3.078, 4.453]], "Ti": [[0.606, 4.151, 8.468], [8.64, 0.523, 0.176]]}}, "structure_relaxed_by_dft": {"cubic_cell_side_angstrom": 10.586, "positions_angstrom": {"Al": [[5.545, 6.126, 7.096], [8.814, 5.523, 10.155], [4.687, 0.119, 6.883], [3.324, 4.733, 6.512]], "O": [[0.947, 2.392, 8.989], [6.969, 3.517, 3.048], [9.449, 6.012, 5.973], [2.374, 0.385, 9.827], [3.252, 1.508, 2.269], [5.501, 7.689, 3.779], [6.764, 3.489, 5.795], [0.808, 4.463, 5.202], [2.908, 7.882, 4.215], [7.344, 8.144, 1.782], [8.18, 2.077, 10.044], [4.669, 10.1, 3.091], [1.308, 1.875, 5.956], [8.287, 0.661, 1.966], [5.567, 8.034, 10.523], [10.345, 0.271, 10.243], [2.808, 10.453, 7.206], [1.338, 2.707, 3.43], [9.637, 10.408, 4.007], [4.791, 10.349, 8.579], [2.09, 4.838, 7.688], [6.28, 5.766, 2.087], [3.135, 8.508, 9.452], [6.954, 6.82, 6.447], [8.967, 8.479, 5.685], [1.767, 6.845, 2.061], [8.516, 4.813, 1.171], [3.868, 5.76, 3.037], [4.73, 6.709, 8.454], [7.911, 6.737, 3.997], [6.291, 3.582, 0.458], [4.915, 1.74, 6.419], [4.237, 6.205, 5.718], [7.13, 9.677, 3.867], [6.279, 2.578, 8.425], [3.63, 6.304, 0.322], [5.181, 9.537, 5.704], [9.907, 3.794, 7.226], [10.475, 5.211, 9.677], [0.629, 9.833, 5.974], [2.157, 9.558, 2.404], [2.725, 0.24, 4.62], [0.353, 8.186, 3.877], [9.029, 3.742, 4.648], [4.941, 4.399, 7.217], [3.177, 3.624, 5.202], [7.672, 1.475, 4.463], [2.56, 4.169, 1.543], [7.759, 4.596, 9.093], [8.134, 7.125, 10.076], [1.121, 2.038, 0.945], [7.605, 9.7, 10.252]], "Si": [[2.939, 5.747, 1.672], [9.891, 4.485, 5.786], [5.602, 9.403, 4.188], [3.258, 10.024, 8.902], [2.108, 2.67, 2.022], [1.683, 3.127, 4.942], [8.276, 7.013, 5.572], [1.806, 0.338, 5.95], [4.085, 6.802, 4.22], [4.272, 7.365, 9.825], [8.18, 0.286, 3.514], [1.744, 8.117, 3.072], [3.157, 0.1, 3.059], [7.067, 4.371, 1.669], [7.174, 8.205, 0.131], [6.881, 7.041, 2.825], [10.179, 9.195, 4.905], [5.753, 2.98, 6.96], [1.029, 1.268, 10.117], [7.118, 3.25, 9.643], [7.586, 3.076, 4.463]], "Ti": [[0.614, 4.126, 8.483], [8.612, 0.51, 0.174]]}}, "run_times": ["a learned potential's quench at 7 K/ps in LAMMPS, 4 melts to a run, 4 runs (399 to 402 atoms): 2,971 to 3,093 s each on 4 vCPUs (AMD EPYC).", "a learned potential's quench of 6 small cells in LAMMPS (79 atoms): 183 s on 4 vCPUs (AMD EPYC).", "r²SCAN relaxation, 6 runs (79 to 81 atoms): 36 to 83 s each on 16 vCPUs (Intel Xeon).", "r²SCAN single point, 6 runs (79 to 81 atoms): 12 to 23 s each on 16 vCPUs (Intel Xeon).", "HSE06 single point, 6 runs (79 to 81 atoms): 16 to 39 s each on 16 vCPUs (Intel Xeon)."]}